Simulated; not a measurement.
{"reaction": "MoH2Cp2 + N2H4 → MoH(NH2NH)Cp2 + H2", "what": "Protolysis in the gas: the NH2NH of N2H4 takes the place of H on Mo, and that leaves with its H.", "abbreviations": {"Cp": "cyclopentadienyl, C5H5"}, "about": "One reaction of two uncharged molecules in the gas. The first is a precursor for atomic layer or chemical vapour deposition, a fragment of one or the product of its earlier exchanges, and the other a co-reactant, etchant, by-product or radical that it may meet. Such reactions run where doses overlap, and are only analogues of those on a surface. The reaction was listed by rule, so the same pair may react faster in another way, and its molecules may never have been made. Each is taken as a monomer, though some, such as BH3 and many of Al's, dimerise. Formulas show which atoms are joined, and no multiple bonds.", "method": {"program": "PySCF 2.15.1, in Gaussian basis sets with density fitting. Elements beyond Kr have scalar-relativistic core potentials, and lighter ones no relativity.", "search": "The learned potential OrbMol-v2 searched each molecule's shapes, conformers and spins. It sought the path from random guesses with the bonds half made, and by drawing the free molecules together, and followed each saddle down on both sides. Isomers of one complex are taken to interconvert freely.", "structures": "The lowest few forms of each molecule and the lowest path's saddles were relaxed in ωB97X-D3(BJ), in def2-TZVP with def2-SVP on C and H. So were that path's intermediates, and the reactants' complex and the deepest one where the potential binds them by over 34 kJ/mol, in one whole spin. That functional also gave the harmonic vibrations (by finite differences), the dipoles, the Mayer bond orders and the Hirshfeld charges, whose free atoms are spherical, spin-restricted Hartree–Fock ones.", "energies": "Single points on those structures in def2-TZVPD, with no counterpoise correction. ωB97M-V is the main method, and each molecule has the spin that is lowest in it. Open shells are unrestricted, and so is a singlet saddle, pair's complex or molecule with a partly filled d shell, where ωB97X-D3(BJ) finds that lower. Those states were tested for stability only in that functional, from which the others start. The d⁰ molecules of Cr, Ru and Os were tested too, unless a doubt says otherwise, but are taken as open shells only where all four functionals prefer that by 8 kJ/mol or more, since exact exchange favours it. Other singlet molecules are restricted and untested. r²SCAN has no exact exchange, and usually puts barriers too low. Spin–orbit coupling is left out, but for the levels of free O, OH and halogen atoms, which are from separate first-order PBE0 runs in our DFT code.", "thermal_terms": "Ideal gases at 1 bar, of rigid rotors with unscaled harmonic vibrations, each in one conformer. The entropy of modes under about 100 cm⁻¹ is damped by Grimme's formula. All the methods share these terms.", "rates": "Transition-state theory from the free reactants over each saddle, with Eckart's tunnelling. That is in series with their meeting, as hard spheres 5 Å across, and with the products' parting, by detailed balance with such a meeting (or for a single product, with its falling apart at kT/h). They're forward rates, in the limit of high pressure, with any complex in a steady state. An error of 10 kJ/mol changes one eightfold at 300 °C. The shared entropies' error can be tenfold too, and isn't in the spread."}, "known_errors": ["Against measurements on small molecules, ωB97M-V missed three of our five marks. Its reaction enthalpies are off by 7 kJ/mol on average (8%) in 27 cases with no transition metal, which passed, and by 20 (24%) in 14 with one, which missed. Its 16 rates of abstraction are off threefold on average, which passed. Its 12 other rates are off twentyfold, and their changes between like cases by 106%, which missed. The worst are its only two of transition metals: Ti(NMe2)4 with NH3 is ten million times too slow, for no known reason, and Fe(CO)4 with H2, which changes spin, 20,000 times too fast. Its 20 activation energies are off by 7 kJ/mol (42%), which missed. In that order CCSD(T), which lacks that Ti case, is off by 6%, 16%, elevenfold, eightfold and 21%. Four more cases have no calculated rate. Nearly all the rates are of silanes and germanes, and none is of Mo, W, Ru, Rh or Ir, nor of an exchange between centres, a silylation, an addition to an oxo or a transfer of O.", "In 47 random cases with a rate, most of them small, a separate search from other random starts gave one over ten times higher in 1 (2%), by 300,000 times, and over ten times lower in 2.", "DFT refines only the potential's lowest saddle for a stage, unless that fails. "], "molecules": {"MoH2Cp2": {"spin": "singlet", "reacting_bonds": ["Mo–H 1.67 Å, order 0.84"], "charges_e": ["Mo +0.35"], "dipole_D": 1.38, "symmetry_number": 2}, "N2H4": {"spin": "singlet", "reacting_bonds": ["H–N 1.02 Å, order 0.99"], "dipole_D": 2.04, "symmetry_number": 2}, "MoH(NH2NH)Cp2": {"spin": "singlet", "reacting_bonds": ["Mo–N 2.04 Å, order 0.96; summed over that group's 2 donor atoms, 1.01"], "charges_e": ["Mo +0.47"], "dipole_D": 2.96, "symmetry_number": 1}, "H2": {"spin": "singlet", "reacting_bonds": ["H–H 0.76 Å, order 1.00"], "dipole_D": 0.0, "symmetry_number": 2}}, "reaction_enthalpy_at_298_K_kJ_mol": {"ωB97M-V": 51.8, "PW6B95-D3(BJ)": 45.0, "PBE0-D3(BJ)": 52.4, "r²SCAN-D4": 34.5, "range": "17.9 kJ/mol, 39% of their mean size", "signs": "agree"}, "of_which_zero_point_kJ_mol": -20.3, "reaction_entropy_at_298_K_J_mol_K": -37.3, "ωB97M-V_reaction_free_energy_at_1_bar_kJ_mol": {"100 °C": 65.8, "200 °C": 69.2, "300 °C": 72.1, "400 °C": 74.7}, "paths": [{"whole_spin": "singlet", "tries": 332, "path": "The lowest found. A lower one may exist.", "stages": [{"saddle_between": "the reactants' complex and an intermediate that of the reacting bonds has only the old H–N and the new Mo–N, by descents on the potential, whose saddle is like this one", "imaginary_mode_cm-1": "424i", "enthalpy_over_the_free_reactants_at_298_K_kJ_mol": {"ωB97M-V": 257.0, "PW6B95-D3(BJ)": 254.3, "PBE0-D3(BJ)": 251.9, "r²SCAN-D4": 242.4, "range": "14.6 kJ/mol, 6% of their mean size", "signs": "agree"}, "of_which_zero_point_kJ_mol": -2.5, "entropy_at_298_K_J_mol_K": -168.0, "parting": ["Mo–H 2.54 Å, order 0.70", "H–N 1.07 Å, order 0.82"], "forming": ["Mo–N 2.23 Å, order 0.55", "H–H 1.47 Å, order 0.27"], "charge_on_the_first_reactants_atoms_e": -0.06, "structure_Å": "Mo 0.00 0.00 0.00; C 0.74 -1.43 1.80; H 1.30 -2.34 1.59; C -0.68 -1.30 1.74; H -1.38 -2.13 1.61; C -1.03 0.07 1.95; H -2.03 0.48 2.06; C 0.21 0.78 2.07; H 0.31 1.84 2.29; C 1.29 -0.17 2.01; H 2.35 0.07 2.00; C -0.56 -1.63 -1.99; H -0.09 -2.61 -2.06; C -1.62 -1.28 -1.07; H -2.23 -2.00 -0.53; C -1.89 0.11 -1.18; H -2.73 0.65 -0.76; C -0.84 0.65 -2.00; H -0.79 1.69 -2.33; C -0.08 -0.46 -2.54; H 0.80 -0.38 -3.17; H -0.57 1.54 0.12; H 1.80 -1.67 -0.63; N 1.83 1.13 -0.55; H 1.86 2.00 -0.03; H 1.69 1.39 -1.53; N 3.08 0.44 -0.36; H 3.72 0.71 -1.10; H 2.78 -0.58 -0.50"}, {"no_saddle_in_DFT": "The potential has one between an intermediate that of the reacting bonds has only the old H–N and the new Mo–N and the products' complex. DFT converged one from it, but its descents didn't reach those minima.", "electronic_energy_of_the_potentials_saddle_over_the_free_reactants_kJ_mol": {"ωB97M-V": 221.0, "PW6B95-D3(BJ)": 220.0, "PBE0-D3(BJ)": 222.8, "r²SCAN-D4": 210.4, "range": "12.4 kJ/mol, 6% of their mean size", "signs": "agree"}}], "lowest_complexes_found": [{"what": "the products' complex", "enthalpy_over_the_free_reactants_at_298_K_kJ_mol": {"ωB97M-V": 158.5, "PW6B95-D3(BJ)": 155.5, "PBE0-D3(BJ)": 164.7, "r²SCAN-D4": 149.5, "range": "15.2 kJ/mol, 10% of their mean size", "signs": "agree"}, "entropy_at_298_K_J_mol_K": -146.7, "parting": ["Mo–H 4.40 Å, order 0.00", "H–N 2.30 Å, order 0.03"], "forming": ["Mo–N 2.18 Å, order 0.70; summed over that group's 2 donor atoms, 0.75", "H–H 0.77 Å, order 0.94"], "charge_on_the_first_reactants_atoms_e": 0.35}]}], "rates": {"°C": [100, 200, 300, 400], "log10_rate_constant_cm3_per_molecule_and_s": {"ωB97M-V": [-51.1, -43.4, -38.3, -34.7], "PW6B95-D3(BJ)": [-50.8, -43.1, -38.0, -34.5], "PBE0-D3(BJ)": [-50.4, -42.8, -37.8, -34.3], "r²SCAN-D4": [-49.1, -41.8, -36.9, -33.5], "range": [2.0, 1.6, 1.4, 1.2]}, "ωB97M-V_log10_chance_per_collision": [-41.8, -34.0, -29.0, -25.4], "ωB97M-V_limited_at_300_°C_by": "a saddle", "ωB97M-V_tunnelling_factor_at_the_highest_saddle": [1.1, 1.1, 1.0, 1.0]}, "doubts": ["Some of these results are doubtful; see the notes after them."], "notes_on_the_results": {"doubts": ["A stage of the singlet path has no saddle in DFT, and its rate takes that stage to be no bottleneck."]}, "run_times": ["search over shapes, conformers and spins, with the learned potential OrbMol-v2, 3 runs (2 to 23 atoms): 12 to 127 s each on 4 vCPUs (AMD EPYC, Intel Xeon).", "ωB97X-D3(BJ) relaxations and vibrations, and single points in four functionals, in PySCF (23 atoms): 2,501 s on 8 vCPUs (AMD EPYC).", "ωB97X-D3(BJ) relaxations and vibrations, and single points in four functionals, in PySCF, 2 runs (2 to 6 atoms): 8 to 35 s each on 4 vCPUs (AMD EPYC).", "search over shapes, conformers and spins, with the learned potential OrbMol-v2 (27 atoms): 507 s on 16 vCPUs (AMD EPYC).", "ωB97X-D3(BJ) relaxations and vibrations, and single points in four functionals, in PySCF (27 atoms): 4,030 s on 16 vCPUs (AMD EPYC).", "search for a reaction's path, with the learned potential OrbMol-v2, 2 runs (29 atoms): 882 to 4,322 s each on 16 vCPUs (AMD EPYC, Intel Xeon).", "ωB97X-D3(BJ) saddle search and vibrations, and single points in four functionals, in PySCF, 2 runs (29 atoms): 2,521 to 16,690 s each on 16 vCPUs (AMD EPYC).", "ωB97X-D3(BJ) relaxation of a complex, its vibrations, and single points in four functionals, in PySCF (29 atoms): 6,312 s on 16 vCPUs (Intel Xeon)."]}